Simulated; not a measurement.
{"formula": "SrAu2Te2", "space_group": "I4_1/amd", "property": "phonon spectrum", "method": {"name": "harmonic phonons by finite displacements in r²SCAN+rVV10", "program": "Our DFT code for the forces and phonopy 4.13 for the interpolation, with our own scripts for the force constants and sums", "known_error": "In our tests of r²SCAN, 11 of 136 crystals with a measured structure had an imaginary mode, and in 7 crystals whose lowest mode was at 20i to 73i cm⁻¹, VASP's lay within 9 cm⁻¹ of it."}, "notes": ["The force constants are from frozen waves at 4 distinct wavevectors, on a superlattice that is at least 13 Å across.", "The LO–TO splitting is from Born charges and ε∞ found by perturbation theory in our DFT code with r²SCAN.", "The optical frequencies at Γ are without the shift of the longitudinal modes.", "The zone's boundary is listed only where a wave doubles the cell.", "The dispersion's lines are in the reciprocal axes of the conventional cell, and run from Γ up to the wave that doubles the primitive cell. A point with * is interpolated, which is least sure for the lowest branches, and can make a real mode imaginary. At ζ = 0 the longitudinal modes have their shift for that direction.", "A negative frequency is an imaginary one.", "Wavevectors q are in the reciprocal axes of the conventional cell.", "The values leave out spin–orbit coupling.", "The remaining notes are on the crystal's structure and ground state.", "The gap in r²SCAN+rVV10 is typically 20 to 30% too narrow, by our tests.", "With spin–orbit coupling a gap in r²SCAN+rVV10 is usually too narrow, so it needn't be nearer the real one than the gap without."], "caution": "Some of these results are doubtful; see the notes after them.", "values": {"has_imaginary_modes": true, "most_imaginary_frequency_cm-1": -19, "most_imaginary_at": "q = (0, 0, 1)", "highest_frequency_cm-1": 209, "optical_frequencies_at_gamma_cm-1": [-10, -10, 20, 21, 21, 26, 27, 28, 31, 31, 36, 36, 44, 90, 95, 126, 126, 132, 132, 133, 133, 165, 174, 183, 183, 200, 201], "highest_longitudinal_frequency_at_gamma_cm-1": 209, "frequencies_at_zone_boundary_cm-1": {"q = (0, 0, 1)": [-19, -19, 17, 17, 19, 19, 22, 22, 27, 27, 29, 29, 34, 34, 43, 43, 95, 95, 126, 126, 128, 128, 138, 138, 168, 168, 182, 182, 204, 204], "q = (1/2, 1/2, 0)": [1, 1, 24, 24, 25, 25, 27, 27, 28, 28, 34, 34, 84, 84, 94, 94, 102, 102, 104, 104, 112, 112, 146, 146, 149, 149, 195, 195, 195, 195], "q = (1/2, 0, 1/2)": [10, 11, 12, 19, 22, 23, 26, 27, 27, 28, 29, 30, 35, 40, 85, 92, 94, 101, 107, 116, 128, 130, 134, 148, 148, 169, 183, 194, 196, 202]}, "dispersion_cm-1": {"(ζ, 0, 0)": {"ζ = 0": [-10, -10, 0, 0, 0, 20, 21, 26, 27, 27, 28, 31, 34, 36, 36, 44, 90, 95, 126, 126, 132, 133, 133, 146, 165, 174, 183, 184, 200, 201], "ζ = 1/2*": [10, 11, 18, 19, 20, 23, 25, 26, 26, 29, 29, 31, 35, 38, 86, 90, 95, 104, 106, 115, 128, 130, 134, 147, 148, 169, 183, 194, 196, 202], "ζ = 1": [-19, -19, 17, 17, 19, 19, 22, 22, 27, 27, 29, 29, 34, 34, 43, 43, 95, 95, 126, 126, 128, 128, 138, 138, 168, 168, 182, 182, 204, 204]}, "(ζ, ζ, 0)": {"ζ = 0": [-10, -10, 0, 0, 0, 20, 21, 26, 27, 27, 28, 31, 34, 36, 36, 44, 90, 95, 126, 126, 132, 133, 133, 146, 165, 174, 183, 184, 200, 201], "ζ = 1/4*": [11, 12, 21, 24, 25, 26, 27, 28, 30, 33, 33, 38, 53, 56, 57, 64, 93, 94, 124, 125, 126, 132, 134, 136, 160, 163, 189, 189, 199, 200], "ζ = 1/2": [1, 1, 24, 24, 25, 25, 27, 27, 28, 28, 34, 34, 84, 84, 94, 94, 102, 102, 104, 104, 112, 112, 146, 146, 149, 149, 195, 195, 195, 195]}, "(0, 0, ζ)": {"ζ = 0": [-10, -10, 0, 0, 0, 20, 21, 21, 26, 27, 28, 31, 31, 36, 36, 44, 90, 115, 126, 126, 132, 132, 133, 133, 165, 174, 183, 183, 201, 209], "ζ = 1/2*": [-17, -17, 17, 17, 19, 19, 19, 23, 26, 27, 30, 30, 33, 35, 35, 43, 98, 100, 126, 126, 129, 129, 136, 136, 169, 170, 183, 183, 202, 207], "ζ = 1": [-19, -19, 17, 17, 19, 19, 22, 22, 27, 27, 29, 29, 34, 34, 43, 43, 95, 95, 126, 126, 128, 128, 138, 138, 168, 168, 182, 182, 204, 204]}}, "density_of_states": {"bin_width_cm-1": 20, "percent_of_modes": [9, 34, 4, 3, 9, 5, 14, 5, 4, 10, 4], "percent_imaginary": 0.6}, "mean_frequency_cm-1": null, "zero_point_energy_meV_per_atom": null, "vibrational_entropy_J_per_K_mol_atoms": null, "isochoric_heat_capacity_J_per_K_mol_atoms": null}, "structure": {"origin_choice": 2, "cell": {"a": 6.636, "c": 14.209}, "sites": [["Sr", "4a", 0, 0.75, 0.125], ["Au", "8d", 0, 0, 0.5], ["Te", "8e", 0, 0.25, 0.1102]], "relaxed_in": "r²SCAN+rVV10", "starting_structure": "a guess, made by putting other elements into a structure that a learned potential had relaxed, and scaling its cell"}, "ground_state": {"method": "r²SCAN+rVV10", "program": "our DFT code", "energy_above_hull_meV_per_atom": 125, "magnetic_order": "none"}, "notes_on_the_results": {"notes": ["There are imaginary modes at 2 of the 4 wavevectors that were calculated. The lowest calculated mode is 19i cm⁻¹ at the zone-boundary point q = (0, 0, 1). It has 54% of its kinetic energy on Te and 42% on Sr, and moves the atoms mostly perpendicular to c. Sr moves furthest. So the crystal would probably distort at 0 K, unless zero-point motion prevents it. Heat can make such a structure stable, which harmonic phonons can't show.", "The sums over the modes don't count as values, since they need every mode to be real. With every imaginary mode, which is 0.6% of all, taken as a real one of the same size, the sums over the zone give a mean frequency of 86 cm⁻¹, a zero-point energy of 16.0 meV per atom, and at 298 K an entropy of 55.8 and a heat capacity of 24.4 J/(K·mol of atoms). The lowest gap in the spectrum runs from 174 to 182 cm⁻¹."]}, "run_times": {"this_property": ["Our DFT code, r²SCAN+rVV10 single point (10 atoms, 128 k-points): 14 s on 4 vCPUs (AMD EPYC).", "Our DFT code, r²SCAN+rVV10 single point, 26 runs: from 16 s (10 atoms, 128 k-points) to 67 s (20 atoms, 64 k-points) on 16 vCPUs, summing to 15 min.", "Our DFT code, r²SCAN DFPT permittivity and Born charges with their ground state (10 atoms, 75 k-points, further k-points of its own for the field's response): 33 s on 16 vCPUs (AMD EPYC).", "phonopy, phonon spectrum and thermal properties from given force constants (10 atoms): 2 s on 4 vCPUs (Intel Xeon).", "phonopy, phonon density of states from given force constants (10 atoms): 1 s on 4 vCPUs (Intel Xeon).", "phonopy, phonon dispersion from given force constants (10 atoms): 1 s on 4 vCPUs (Intel Xeon).", "Together these used 4.3 vCPU-hours."]}}